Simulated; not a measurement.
{"property": "local vibrational modes of a defect", "host": "β-Ga₂O₃", "formula": "Ga2O3", "defect": "Li on a site of Ga paired with an interstitial H", "symbol": "Li_Ga–H_i", "charge": "+1", "space_group_of_the_host": "C2/m", "series": ["Local modes of an interstitial H paired with another defect, in β-Ga₂O₃", "Local modes of Li_Ga–H_i in β-Ga₂O₃, by charge", "Local modes of Li_Ga–H_i(+1) across hosts"], "method": "Every value is calculated by DFT, and not measured, in the plane-wave PAW program VASP 6.6.1, and is in the meta-GGA r²SCAN unless it's under another method's name. The cell has 80 sites, on the lattice of r²SCAN in our DFT code, with one mean-value k-point, a cutoff of 500 eV and the PAW files Ga_d_GW, H_GW, Li_sv_GW and O_GW_new. Its charge has a uniform background, and its forces no correction for that. Each run began with a rough one in PBEsol, from neutral atoms, whose mismatch in charge can set off a BRMIX warning there. The form and spin that it starts from were the lowest at this charge in HSE06, in a search of many sites, shapes and spins in our DFT code, on an earlier build, in which this charge is stable for some Fermi levels. That leaves out states whose carrier spreads into the host's bands. Such a search misses a lower form in about 4% of cases. r²SCAN relaxed that start, and moved the light atom (H#1) by ±0.02 Å along three axes. The other force constants began as the perfect supercell's in r²SCAN, with guessed springs for new bonds. Those that a local mode needs were then calculated, by further moves along it, until at least 95% of it lay along calculated moves. That analysis is by our own code. To compare methods, the screened hybrid HSE06 and the GGAs PBEsol and RPBE were each set to relax the defect in that cell, and to move it there along the highest of those modes, up to three (only the highest of a degenerate set), allowing for a small change in their shape. All keep that one lattice. Each method's own would change its values. A stretch's anharmonic levels solve Schrödinger's equation on r²SCAN's curve along that mode alone. That leaves out its coupling to bends, rotation and the neighbours' own motion, which matters most for H between two atoms or in a strong hydrogen bond. There is no dispersion term, spin–orbit coupling, temperature or zero-point expansion of the lattice.", "lab_check": "For modes of H, r²SCAN passed a check against 43 measured lines, mostly stretches, in Si, Ge, III–V and II–VI compounds and oxides. Taking the anharmonic fundamental where one is given, it was 3.3% off on average and 12% at worst, and its changes between defects in one host were 15% off, with the right sign in all 61 that were over 3%. Ten of those stretches have only a harmonic value, which was 5% too high on average. With the same anharmonic shifts, HSE06 was about 4% off (mostly too high), PBEsol 6% (mostly too low) and RPBE 3%. Over both H and heavier atoms, 45 isotope shifts were 4.6% off. Most of the measured lines were read in abstracts, reviews and tables, and no mode in a gap of the host's bands was among them.", "known_error": "In 95 defects in oxides, nitrides and other crystals with wide gaps, a cell of about twice this size changed local modes by 0.5% on average and 2.6% at most, but for one that relaxed otherwise. A 2×2×2 k-mesh changed those of about 120 defects by 0.2% on average and 3% at most. Harder PAW files at 950 eV changed 115 defects' modes by 0.5% on average and 7% at most. Moving every atom changed three defects' by at most 0.2%. A mode near a band's edge can count as local in one cell and not in another, and one can be missed if it's weakly localised, above all in a gap, or if it lies mostly on a displaced neighbour. Under 1,000 cm⁻¹ HSE06's values, which come from its forces, are now and then rough. ", "definitions": "A local mode here lies outside the perfect crystal's phonon bands (over 1% above their top, or in a gap and 2.5% clear of them), and has at least 30% of its kinetic energy on the light atoms and their neighbours. The defect's other atoms may have modes of their own, which are given apart, and only where they were calculated and lie over 2% above the bands. The point group is that of the atoms within about 3 Å of the defect, to 0.05 Å. Modes that it makes degenerate are given as one, at their mean, since the cell's shape and its k-points can split them, and can lower the point group too. Wavenumbers are harmonic unless they're called anharmonic, and are for each element's commonest isotope. Whether a mode shows in infrared absorption or Raman scattering isn't calculated. A light atom's force constants and own wavenumbers are with every other atom held, along its three principal axes, and aren't lines of a spectrum. Its quartiles are those of the wavenumbers among which its kinetic energy along that axis is shared once all atoms move. Inside the host's bands these are rough, since they rest mostly on the perfect crystal's force constants, and are no sharp lines. A small v is a vacancy.", "notes": ["The partly guessed force constants suggest a further mode above the host's bands, on the defect's other atoms. It wasn't calculated, and may be false."], "structure_in_r²SCAN": {"shape": "One Li lies on a 4-fold site of Ga, with 4 O at 1.86 to 1.97 Å and 1 H at 2.11 Å. One H lies between the sites, with 1 O at 0.97 Å. Those two atoms are 2.11 Å apart.", "point_group": "Cs", "atoms_Å": {"H#1": "0.000 0.000 0.000", "O#2": "0.914 -0.001 -0.324", "Li#3": "1.395 -0.005 1.584", "O#4": "-1.482 1.495 0.817", "O#5": "2.399 -1.560 1.840", "O#6": "2.403 1.549 1.834", "O#7": "1.837 1.508 4.239", "O#8": "1.832 -1.538 4.242"}, "largest_force_left_eV/Å": 0.008}, "electrons_in_r²SCAN": {"net_spin_μB": 2, "moments_in_the_atoms'_spheres_μB": {"O#5": 0.61, "O#6": 0.61, "O#7": 0.2, "O#8": 0.2}, "least_gap_within_one_spin_at_the_k_point_eV": 0.81, "energies_of_other_net_spins_above_it_unrelaxed_eV": {"0 μB, with every electron paired (opposed spins weren't tried, and may lie lower)": 0.91, "4 μB": 4.03}}, "top_of_the_host's_phonon_bands_in_r²SCAN": "809 cm⁻¹, from the force constants of a perfect cell of 170 sites. Those lack the long-range field of the longest longitudinal optical waves, which may lie higher, or in a gap. Without that field a gap among the optical bands can also close, and a mode in it then isn't listed.", "local_modes": [{"r²SCAN_wavenumber_cm⁻¹": 3656, "degeneracy": 1, "lies": "352% above the host's phonon bands", "motion": "It mainly stretches O#2–H#1.", "shares_of_its_kinetic_energy": {"H#1": 0.94, "O#2": 0.06}, "moves_for_a_longest_of_1": {"H#1": "-0.95 0.00 0.32", "O#2": "0.06 0.00 -0.02"}, "changes_of_bonds_with_those_moves": {"H#1–O#2": 1.06}, "isotopes_in_r²SCAN": [{"change": "D in place of H at H#1", "wavenumber_cm⁻¹": 2660, "shift_cm⁻¹": -996.2, "ratio_of_H's_to_D's": 1.374}, {"change": "¹⁸O in place of ¹⁶O at O#2", "wavenumber_cm⁻¹": 3645, "shift_cm⁻¹": -11.7}], "anharmonic_in_r²SCAN": {"fundamental_cm⁻¹": 3484, "change_from_the_harmonic_%": -4.7, "first_overtone_cm⁻¹": 6790, "fundamental_with_D_cm⁻¹": 2570, "ratio_of_H's_to_D's": 1.356, "change_in_O#2–H#1_in_Å_and_energy_in_eV": ["-0.251 2.916", "-0.126 0.502", "0.000 0.000", "0.126 0.277", "0.251 0.850", "0.377 1.488", "0.502 2.085"]}, "by_method_cm⁻¹": {"r²SCAN": 3656, "HSE06": 3740, "PBEsol": 3490, "RPBE": 3583}, "methods'_range_as_%_of_their_mean": 6.9}, {"r²SCAN_wavenumber_cm⁻¹": 876, "degeneracy": 1, "lies": "8% above the host's phonon bands", "motion": "H#1 moves across its bond to O#2: a bend, or wag.", "shares_of_its_kinetic_energy": {"H#1": 0.89, "Li#3": 0.04}, "moves_for_a_longest_of_1": {"H#1": "0.32 -0.01 0.95", "Li#3": "-0.07 0.00 -0.03"}, "isotopes_in_r²SCAN": [{"change": "D in place of H at H#1", "no_value": "It then mixes with other modes, or no longer counts as local."}, {"change": "⁶Li in place of ⁷Li at Li#3", "wavenumber_cm⁻¹": 879, "shift_cm⁻¹": 3.1}], "by_method_cm⁻¹": {"r²SCAN": 876, "HSE06": 887, "PBEsol": 846, "RPBE": 858}, "methods'_range_as_%_of_their_mean": 4.7}], "light_atoms_in_r²SCAN": [{"atom": "H#1", "neighbours_Å": {"O#2": 0.97}, "nearest_N_O_or_F_that_it_faces": "O#4, at 2.26 Å from it and 3.05 Å from O#2, with an angle of 138° at the H", "principal_axes": [{"axis": "-0.95 0.00 0.32", "force_constant_eV/Å²": 46.7, "own_wavenumber_cm⁻¹": 3551, "quartiles_cm⁻¹": [3660, 3660, 3660]}, {"axis": "0.32 -0.01 0.95", "force_constant_eV/Å²": 2.66, "own_wavenumber_cm⁻¹": 847, "quartiles_cm⁻¹": [880, 880, 880]}, {"axis": "0.00 -1.00 -0.01", "force_constant_eV/Å²": 1.74, "own_wavenumber_cm⁻¹": 685, "quartiles_cm⁻¹": [580, 760, 770]}], "harmonic_zero_point_energy_saved_by_D_meV": 89}], "bonds_by_method_Å": {"H#1–O#2": {"r²SCAN": 0.97, "HSE06": 0.966, "PBEsol": 0.985, "RPBE": 0.975}, "H#1···O#4": {"r²SCAN": 2.259, "HSE06": 2.291, "PBEsol": 2.221, "RPBE": 2.176}}, "host_crystal": {"primitive_cell_Å": ["0.0000 3.0398 0.0000", "-1.3888 0.0000 5.6410", "6.1283 -1.5199 0.0022"], "supercell_matrices": {"80 sites": [[-1, 1, -1], [2, 0, -1], [-3, -1, -1]]}}, "run_times": ["r²SCAN relaxation, force constants and local modes, in VASP, in the small cell (81 atoms): 7,146 s on 16 vCPUs (Intel Xeon).", "HSE06 relaxation and displacements, in VASP, in the small cell (81 atoms): 5,728 s on 32 vCPUs (Intel Xeon).", "PBEsol relaxation and displacements, in VASP, in the small cell (81 atoms): 1,097 s on 16 vCPUs (Intel Xeon).", "RPBE relaxation and displacements, in VASP, in the small cell (81 atoms): 1,666 s on 16 vCPUs (AMD EPYC).", "r²SCAN single point at another spin, in VASP, in the small cell, 2 runs (81 atoms): 232 to 336 s each on 16 vCPUs (AMD EPYC, Intel Xeon)."]}